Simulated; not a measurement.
{"material": "P6₃/mmc Ru(10-10) on I4/mmm Ba₂ZrO₄(001)", "family": "metals on semiconductors and insulators", "design": {"substrate": "Ba2ZrO4", "film": "Ru", "fit": 1}, "method": "One abrupt interface between two stoichiometric slabs in vacuum, at 0 K, with the film strained to the substrate. Indices are on the axes of each space group's standard setting. Each crystal was relaxed beforehand in r²SCAN+rVV10 in VASP. The learned potential PET-MAD ranked its faces and endings, and with D3 chose the arrangement, and but for magnetic metals and some other magnets set the film's thinning and inner displacements and each slab's far face, which DFT holds as they are. r²SCAN+rVV10 in our DFT code (PAW, 480 eV, dipole correction) relaxed up to 6 Å on each side of the interface, and the same atoms of each slab alone, for up to three pairs of endings. The values are those of the pair with the highest work of separation less the cost of its two cuts, which is the potential's less what the bare slabs gain in DFT. Band edges are those of the unstrained bulk crystals in HSE06, plus any spin–orbit shift from r²SCAN in VASP, lined up by the atoms' potentials in each slab's middle, and followed to the interface along any field there.", "check_against_measurements": {"summary": "The barriers were compared with published measurements on 249 pairs, whatever face was measured and with a pair's two barriers related by its measured gap, and were 0.45 eV off for electrons and 0.53 for holes (root mean square), with the largest misses on wide gaps. Their differences between two substrates under one metal beat predicting none, though for electrons only narrowly without the gaps of over 5 eV, but those between two metals on one substrate didn't: they were 0.44 eV off against 0.38, though 70% of those measured at 0.2 eV or more had the right sign. The works were compared with those of 62 pairs, mostly from liquid drops on ceramics or glass and then raised by 28% (the median by which the solid metals' calculated surface energies exceed their liquids' measured surface tensions), and were 0.76 J/m² too high on average, most of all on nitrides, SiC and diamond, and their differences were worse than predicting none (1.04 against 0.54 J/m²). The dipole is unchecked. Where two metals' barriers were calculated to differ by 0.65 eV or more, the measured difference was typically a third of that, so a ranking of metals is the calculation's, and may not hold in real contacts. The 25 electron barriers that were calculated at 0.6 eV or less, with 1.5 eV or more for holes, were 0.5 eV too low on average. About a fifth of the library was added after this comparison: most of its magnets, ordered alloys and semimetals, every crystal of over 24 atoms, and those with Pr, Nd or a noble gas. Eleven electron barriers with those metals, seven of them Cr's, were then 0.77 eV off, or 0.43 without Cr on BN, which was 2.2 eV too low. Three more were stopped unfinished.", "properties": {"electron barrier": {"bar": "missed, with an error in a change of substrate of 0.63 eV, against a bar of 0.40 and 1.31 for predicting no change", "least_change_taken_as_resolved": "0.65 eV"}, "hole barrier": {"bar": "missed, with an error in a change of substrate of 0.80 eV, against a bar of 0.40 and 1.71 for predicting no change", "least_change_taken_as_resolved": "0.8 eV"}}, "failed": {"a barrier's change between two metals on one substrate": "an error of 0.44 eV, against a bar of 0.40 and 0.38 for predicting no change", "work of separation": "an error in a change of 1.04 J/m², against a bar of 0.45 and 0.54 for predicting no change"}}, "known_limit": "Against measurements of liquid metals on crystals with a gap, this method's works of separation did worse than predicting no change. They are those of ideal, clean faces, and can be many times the measured ones, above all on diamond, SiC and nitrides. Our DFT code often warns that a k-mesh, which is shifted off Γ, lacks the crystal's symmetry. For 107 bulk crystals with that warning, the HSE06 gaps were within 0.1 eV of VASP's. Its effect on the slabs is untested.", "warnings": ["Nothing tests how far the two crystals would react in time, or whether this interface could be grown. Other faces, endings or oxygen contents can give very different values."], "substrate": {"formula": "Ba2ZrO4", "space_group": "I4/mmm", "lattice_lengths_A": [4.182, 4.182, 13.431], "face": "(001)", "cells_in_the_ending": 1, "outer_planes_before_relaxing": "BaO, ZrO₂ at 2.1 Å", "on_the_relaxed_bare_face": "each element's outermost atom lies at a depth of 0.0 Å for O, 0.1 Å for Ba and 2.1 Å for Zr", "hse06_gap_eV": 4.61, "r2scan_rvv10_gap_without_spin_orbit_coupling_eV": 3.61, "spin_orbit_coupling_included": true, "bare_ionisation_energy_eV": 4.76, "bare_electron_affinity_eV": 0.15}, "film": {"formula": "Ru", "space_group": "P6_3/mmc", "lattice_lengths_A": [2.699, 2.699, 4.267], "face": "(10-10)", "cells_in_the_ending": 1, "outer_planes_before_relaxing": "Ru, Ru at 0.8 Å, Ru at 2.3 Å", "note": "The lattice lengths are the unstrained crystal's, and the bare levels the strained film's.", "bare_work_function_eV": 4.78}, "fit": "3 cells of Ru(10-10) on 2 of Ba₂ZrO₄(001), with [0001] along [010], in 35.0 Å² and 72 atoms; the film is strained by +3.3% and −2.0% in the plane and −0.3% along its normal", "values": {"electron_barrier_eV": 1.11, "hole_barrier_eV": 3.5, "work_of_separation_J_per_m2": 1.74, "shortest_distance_across_A": 2.13, "interface_dipole_eV": 3.52}, "standard_errors": {}, "definitions": {"electron_barrier_eV": "The substrate's conduction edge less the Fermi level.", "hole_barrier_eV": "The Fermi level less the substrate's valence edge.", "work_of_separation_J_per_m2": "The energy to part the interface into two relaxed slabs, with the film still strained.", "shortest_distance_across_A": "The shortest distance between an atom of the substrate and one of the film.", "interface_dipole_eV": "How far joining raises the film's levels against the substrate's, from where a common vacuum level puts them."}, "search": ["the learned potential PET-MAD, with D3's dispersion, relaxed 32 placings, and has a work of separation of 1.98 J/m² for this one", "Ba₂ZrO₄ ends, before relaxing and in one cell of its face, in BaO, ZrO₂ at 2.1 Å", "Ru ends, before relaxing and in one cell of its face, in Ru, Ru at 0.8 Å, Ru at 2.3 Å"], "other_endings": [], "bonding": "shortest distance across 2.13 Å (Ru–O, the film's atom first); contacts within 1.17 times their covalent radii and 0.7 Å of both atoms' shortest: Ru–O 5.7 per nm² at 2.13–2.14 Å, Ru–Ba 14.3 per nm² at 3.17–3.43 Å", "structure": {"cell_A": [[4.182, 0.0, 0.0], [0.0, 8.363, 0.0], [0.0, 0.0, 43.2]], "symbols": "O Ba Zr O O Ba O O Ba Zr O O Ba O O Ba Zr O O Ba O O Ba Zr O O Ba O O Ba Zr O O Ba O O Ba Zr O O Ba O Ru Ru Ru Ru Ru Ru Ru Ru Ru Ru Ru Ru Ru Ru Ru Ru Ru Ru Ru Ru Ru Ru Ru Ru Ru Ru Ru Ru Ru Ru", "substrate_atoms": 42, "positions_from_the_learned_potential_A": [[4.17, 0.0, 6.75], [2.09, 2.09, 6.87], [4.18, 0.0, 8.81], [2.09, 8.36, 8.82], [4.18, 2.09, 8.82], [2.09, 2.09, 10.82], [4.18, 0.01, 10.96], [2.09, 2.09, 13.43], [0.0, 0.0, 13.56], [2.09, 2.09, 15.55], [0.0, 2.09, 15.55], [2.09, 0.0, 15.55], [0.0, 0.0, 17.53], [2.09, 2.09, 17.66], [0.0, 8.29, 20.16], [2.09, 2.09, 20.26], [0.0, 0.01, 22.25], [2.1, 8.35, 22.26], [0.0, 2.09, 22.1], [2.09, 2.1, 24.18], [0.01, 0.21, 24.37], [4.17, 4.19, 6.75], [2.09, 6.28, 6.87], [4.18, 4.18, 8.81], [2.09, 4.18, 8.82], [4.18, 6.27, 8.82], [2.09, 6.27, 10.82], [4.18, 4.19, 10.96], [2.09, 6.27, 13.43], [0.0, 4.18, 13.56], [2.09, 6.27, 15.55], [0.0, 6.27, 15.55], [2.09, 4.18, 15.55], [0.0, 4.18, 17.53], [2.09, 6.27, 17.66], [0.0, 4.26, 20.16], [2.09, 6.27, 20.26], [0.0, 4.18, 22.25], [2.1, 4.2, 22.25], [0.0, 6.28, 22.39], [2.09, 6.27, 24.24], [0.01, 3.98, 24.37], [2.1, 2.1, 36.45], [0.01, 0.71, 35.8], [2.1, 0.71, 34.26], [0.01, 7.68, 33.51], [2.1, 2.1, 31.92], [0.01, 0.72, 31.18], [2.1, 0.74, 29.6], [0.01, 7.74, 28.88], [2.1, 2.1, 27.3], [0.01, 0.56, 26.44], [2.1, 4.89, 36.45], [0.01, 3.5, 35.8], [2.1, 3.5, 34.26], [0.01, 2.1, 33.51], [2.1, 4.89, 31.92], [0.01, 3.48, 31.18], [2.1, 3.47, 29.6], [0.01, 2.1, 28.77], [2.1, 4.85, 27.34], [0.01, 3.64, 26.44], [2.1, 7.68, 36.45], [0.01, 6.28, 35.8], [2.1, 6.28, 34.26], [0.01, 4.89, 33.51], [2.1, 7.68, 31.92], [0.01, 6.29, 31.18], [2.1, 6.29, 29.6], [0.01, 4.84, 28.88], [2.1, 7.72, 27.34], [0.01, 6.28, 26.77]], "relaxed_positions_A": [[4.17, 0.0, 6.75], [2.09, 2.09, 6.87], [4.18, 0.0, 8.81], [2.09, 8.36, 8.82], [4.18, 2.09, 8.82], [2.09, 2.09, 10.82], [4.18, 0.01, 10.96], [2.09, 2.09, 13.43], [0.0, 0.0, 13.56], [2.09, 2.09, 15.55], [0.0, 2.09, 15.55], [2.09, 0.0, 15.55], [0.0, 0.0, 17.53], [2.09, 2.09, 17.66], [0.0, 8.31, 20.15], [2.09, 2.09, 20.28], [0.0, 0.0, 22.25], [2.09, 8.36, 22.24], [0.0, 2.09, 22.13], [2.09, 2.09, 24.16], [0.0, 0.17, 24.38], [4.17, 4.19, 6.75], [2.09, 6.28, 6.87], [4.18, 4.18, 8.81], [2.09, 4.18, 8.82], [4.18, 6.27, 8.82], [2.09, 6.27, 10.82], [4.18, 4.19, 10.96], [2.09, 6.27, 13.43], [0.0, 4.18, 13.56], [2.09, 6.27, 15.55], [0.0, 6.27, 15.55], [2.09, 4.18, 15.55], [0.0, 4.18, 17.53], [2.09, 6.27, 17.66], [0.0, 4.24, 20.15], [2.09, 6.27, 20.28], [0.0, 4.18, 22.25], [2.09, 4.19, 22.24], [0.0, 6.28, 22.33], [2.09, 6.27, 24.25], [0.0, 4.02, 24.38], [2.09, 2.1, 36.47], [0.0, 0.7, 35.82], [2.1, 0.7, 34.28], [0.0, 7.67, 33.52], [2.1, 2.1, 31.94], [0.0, 0.71, 31.2], [2.1, 0.73, 29.61], [0.0, 7.7, 28.88], [2.1, 2.1, 27.33], [0.0, 0.59, 26.47], [2.09, 4.88, 36.47], [0.0, 3.49, 35.82], [2.1, 3.49, 34.28], [0.0, 2.1, 33.52], [2.1, 4.89, 31.94], [0.0, 3.49, 31.2], [2.1, 3.46, 29.61], [0.0, 2.1, 28.81], [2.1, 4.85, 27.36], [0.0, 3.61, 26.47], [2.09, 7.67, 36.47], [0.0, 6.28, 35.82], [2.1, 6.28, 34.28], [0.0, 4.89, 33.52], [2.1, 7.67, 31.94], [0.0, 6.28, 31.21], [2.1, 6.28, 29.62], [0.0, 4.86, 28.88], [2.1, 7.71, 27.36], [0.0, 6.28, 26.75]], "largest_force_eV_per_A": 0.006}, "run_times": ["structure search with the learned potential PET-MAD and D3 (72 atoms): 124 s on 16 vCPUs (AMD EPYC).", "r²SCAN+rVV10 potentials and edges of a bulk crystal in our DFT code (7 atoms): 8 s on 16 vCPUs (AMD EPYC).", "HSE06 band edges of a bulk crystal in our DFT code (7 atoms): 9 s on 16 vCPUs (AMD EPYC).", "r²SCAN+rVV10 relaxation of a slab in our DFT code, 3 runs (30 to 72 atoms): 31 to 222 s each on 16 vCPUs (AMD EPYC, Intel Xeon).", "r²SCAN+rVV10 single point of a slab in our DFT code, 3 runs (30 to 72 atoms): 24 to 172 s each on 16 vCPUs (AMD EPYC)."]}